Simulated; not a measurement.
{"film": "amorphous In–W oxide (In:W = 14:1)", "defect": "an oxygen vacancy", "series": "Oxygen vacancies in amorphous In–W oxide (In:W = 14:1), from site to site", "method": "Plane-wave PAW DFT in our DFT code, at the one k-point (¼, ¼, ¼) and at the film's own fixed lattice. r²SCAN found the structures, with the middle of a smooth cutoff at 330 eV in the searches and then at 540 eV. HSE06, DD-PBE0 and HISS are single points at those structures, at 510 eV. DD-PBE0 has 1/ε∞ = 0.24 of exact exchange, by the film's calculated ε∞, and HISS is a double range-separated hybrid. An even number of electrons was relaxed without spin, and then tested for a lower magnetic state in r²SCAN, but in the hybrids' single points only at saddles with a narrow gap, and where W has about a fifth or more of r²SCAN's highest filled level. \"HSE06, relaxed\" is no single point, but has each structure converged again in HSE06. At each charge DFT relaxed starting structures about the site, and for a full shell that stayed there a learned potential proposed more. The lowest form at the site was taken, which needn't be the lowest in the cell. Where hops were searched, it then settled, step by step, into any lower minimum that it reaches with its electrons kept, either over less than 0.2 eV or, if that minimum is no hop away, by a way no higher than its lowest hop. Values are for the settled form unless they say otherwise. No search was made for single electrons on one or two W ions, which r²SCAN may not hold. A vacancy lies at that O site of the perfect film which is left over when all O are matched to those by the least movement, so it can move while trapped electrons stay on some of the same metals. An ionised one often settles at another site, and its main level then includes that move. Annealing, which wasn't done, would let an ionised one find lower sites and the glass close up further about it, and so raise its levels. Where no other start held two electrons, some moved metals or an O by 1 to 3 Å to make room for them, and how fast such a form arises is unknown. A hop moves an O or H by over 1.5 Å to another site, or changes what an H is bonded to. It keeps any trapped electrons at every minimum and saddle on its way, and in r²SCAN has a barrier back of at least 0.15 eV. Its barrier is r²SCAN's highest saddle over the start, with no zero-point energy or correction for images. Where it has several, those within 0.1 eV of that one were tested too, and some lower ones, as where its prefactor is large. Its rate adds the waiting time over any of them that lengthens the wait by a quarter or more in some method. An untested one may still be the slowest. A rate is along that one way, and counts no time in any minimum but the start. A hop's end may fall further. A single hop may be undone, so these aren't the activation energies of diffusion. Climbing-image nudged elastic bands (NEBs) ran towards the likeliest neighbouring minima. A saddle was sought at each hump, and any that converged was relaxed down both sides, until saddles, or NEBs with no hump, joined the two ends, or a few rounds had run. The lowest hops found are given, with each sort of end in turn. Rates are from harmonic transition-state theory with quantum modes and no thermal expansion, times Skodje and Truhlar's tunnelling factor for a parabolic barrier. A prefactor is one saddle's rate divided by exp(−barrier/kT), so it includes the zero-point energy, which the barrier leaves out. Every method's rate has r²SCAN's prefactor, in which any other mode within 15 cm⁻¹ of zero counts as 15. The modes are the whole cell's, at the lower cutoff. Structures and charges are r²SCAN's. A metal counts as bonded to O and to H within 2.65 and 2.45 Å for In and 2.55 and 2.25 Å for W. A bond to O is broken or made if it passes that by 0.15 Å on both sides. Coordinates are in Å from the O, the vacant site, the H or the middle of two H.", "film's_making": "The film is modelled by 6 cubic and periodic cells of 156 atoms, with no surface and no hydrogen of their own. They're fully oxidised (In at +3, W at +6), so no cation dopes them, and they have no carriers. A learned potential cooled each from a melt, at 30 K/ps from 1,900 to 700 K, at no pressure. Its cations began mixed at random, and cells so small can't show whether they would separate. 1 more of this film's cells was dropped for beginning to crystallise. r²SCAN relaxed the cells to zero pressure, though a cube keeps a shear stress, mostly of 1 to 2 GPa, and aged them: it put a vacancy (neutral, and +2) or a proton at each O, or a hydride beside each metal atom, relaxed, undid that and relaxed again, and kept forms that were over 0.04 eV lower with no O–O or metal–metal bond. A wider search can still find lower ones. A sputtered or ALD film isn't made so, and its structure may differ.", "known_errors": "A random sample of defects was repeated, across some tens of amorphous oxides of In or Sn with various other cations. At the same structures, 55 r²SCAN barriers differed in VASP by 0.04 eV (root mean square; 5% of their mean). Against the RPA at the same structures, 227 barriers differed by 14% of their mean in r²SCAN, 8% in HSE06, 7% in DD-PBE0 and 18% in HISS (root mean squares). On average r²SCAN's were 7% lower, and HISS's 7% higher. The following tests are of the same methods in amorphous In–Ga–Zn oxides, and not in this film. At 34 sites r²SCAN's search was repeated with twice the effort and another seed. Of their 50 lowest barriers, 37 stayed within 0.05 eV. The rest moved by a median of 24%, and three several-fold, mostly as the defect began in another form. At the full cutoff and with opposite finite differences, 12 hops' r²SCAN prefactors moved by 0.08 of a decade (root mean square; 20%), but the harmonic approximation itself wasn't tested. Converged again in cells eight times as large, in r²SCAN at the lower cutoff, 61 barriers moved by 0.10 eV (root mean square; 12% of their mean), and most where the defect rearranges the film widely. Nine more had saddles whose filled level lay over r²SCAN's conduction edge or within 0.3 eV of it, and at least four of those ionised. Even with their electrons kept at the defect, the nine fell by 25% on average (17% in HSE06 at those structures), and two by over 75%. ", "lab_check": "Nothing that this method gives for defects in this film has been checked against measurements. Against six measured amorphous oxides with Sn or Mg, HSE06's gaps were on average 31% too narrow, and HISS's and DD-PBE0's 12 and 15% off (root mean squares). What follows is of the same method in oxides of In, Ga and Zn alone. We found no measured barrier or rate that is known to be this defect's, so these values are unchecked. Models of films' anneals and transistors' drift that were built on like calculations have missed their tests against measurements.", "cell": {"atoms": "In56 W4 O96", "side_Å": 12.8, "film's_density_g/cm³": 7.04}, "site": "cell 3, site 94 (InW), an O that was chosen at random, apart from its cell's others", "charges": [{"charge": "+2", "start": {"vacant_O_site_in_the_perfect_film": {"its_metals_(and_how_many_O_each_has)": "W at 1.76 Å (6 O), In at 2.26 Å (6 O)", "Bader_charge_e": -1.02, "electron's_potential_energy_over_the_mean_at_O_eV": -0.39}}, "search": "11 relaxations at neighbouring places, 15 NEBs and 17 saddles", "hops": [{"hop": "the vacancy moves", "saddles_on_the_way": 1, "film's_change": {"furthest_move": "O by 1.87 Å", "move_over_0.5_Å": "13 O, 2 In and 1 W", "bonds_broken": "12 In–O", "bonds_made": "10 In–O"}, "saddle": {"its_unstable_mode_moves_most": "O", "moving_O's_metals": "In at 2.13 Å (6 O), In at 2.13 Å (6 O), In at 2.31 Å (6 O)", "atoms_within_3.5_Å_of_the_moving_O_xyz": "O 0.00 0.00 0.00; In -1.93 0.51 -0.73; In 1.82 -0.41 -1.04; In -0.75 -0.67 2.07; In 0.71 2.44 -0.98; O -0.55 1.42 2.32; O 2.28 1.55 0.51; O -2.44 -1.08 0.88; O -0.90 1.74 -2.18; O 2.03 -2.18 0.02; O 0.88 -1.05 -2.88; In 1.49 1.48 2.41; O -2.26 -1.10 -2.09; In -1.89 -2.62 -0.64; O 2.10 1.43 -2.16; O -2.55 2.13 0.48; O 1.29 -0.48 3.07", "imaginary_wavenumber_cm⁻¹": 57}, "end": {"metals_about_the_emptied_site": "In2W"}, "end_over_the_start_eV": {"r²SCAN": -0.25, "HSE06": -0.29, "DD-PBE0": -0.29, "HISS": -0.25, "HSE06, relaxed": -0.31}, "barrier_eV": {"r²SCAN": 0.27, "HSE06": 0.26, "DD-PBE0": 0.27, "HISS": 0.23, "HSE06, relaxed": 0.26}, "barrier's_range_across_methods": {"eV": 0.04, "percent_of_their_mean": 16}, "zero-point_change_eV": -0.01, "rates": {"100 °C": {"prefactor_THz": 16.0, "log10_of_the_rate_per_second": {"r²SCAN": 9.6, "HSE06": 9.6, "DD-PBE0": 9.5, "HISS": 10.1, "HSE06, relaxed": 9.7}, "range_in_decades": 0.5}, "250 °C": {"prefactor_THz": 16.0, "log10_of_the_rate_per_second": {"r²SCAN": 10.6, "HSE06": 10.7, "DD-PBE0": 10.6, "HISS": 11.0, "HSE06, relaxed": 10.7}, "range_in_decades": 0.4}, "400 °C": {"prefactor_THz": 16.0, "log10_of_the_rate_per_second": {"r²SCAN": 11.2, "HSE06": 11.2, "DD-PBE0": 11.2, "HISS": 11.5, "HSE06, relaxed": 11.3}, "range_in_decades": 0.3}}}, {"hop": "the vacancy moves", "saddles_on_the_way": 2, "film's_change": {"furthest_move": "O by 2.92 Å", "move_over_0.5_Å": "4 O and 3 In", "bonds_broken": "8 In–O", "bonds_made": "6 In–O and 1 W–O"}, "saddle": {"its_unstable_mode_moves_most": "O", "moving_O's_metals": "In at 2.05 Å (5 O), In at 2.21 Å (5 O)", "atoms_within_3.5_Å_of_the_moving_O_xyz": "O 0.00 0.00 0.00; In 0.14 0.83 -1.87; In -2.19 0.18 0.29; W 1.24 -2.08 -0.82; O -0.29 -2.68 0.09; O 0.93 -1.18 -2.30; O -2.05 0.42 -1.86; O 2.43 1.18 -1.43; O -2.15 2.12 1.33; O 0.57 -2.09 2.58; In -0.19 2.96 1.65; O 2.99 -1.61 -0.53; O -2.91 -1.66 0.97", "imaginary_wavenumber_cm⁻¹": 182}, "end": {"metals_about_the_emptied_site": "In3"}, "end_over_the_start_eV": {"r²SCAN": 1.31, "HSE06": 1.57, "DD-PBE0": 1.56, "HISS": 1.89, "HSE06, relaxed": 1.57}, "barrier_eV": {"r²SCAN": 2.23, "HSE06": 2.56, "DD-PBE0": 2.54, "HISS": 3.02, "HSE06, relaxed": 2.52}, "barrier's_range_across_methods": {"eV": 0.79, "percent_of_their_mean": 31}, "zero-point_change_eV": -0.1, "rates": {"100 °C": {"prefactor_THz": 410.0, "log10_of_the_rate_per_second": {"r²SCAN": -15.5, "HSE06": -19.9, "DD-PBE0": -19.7, "HISS": -26.2, "HSE06, relaxed": -19.5}, "range_in_decades": 10.7}, "250 °C": {"prefactor_THz": 270.0, "log10_of_the_rate_per_second": {"r²SCAN": -7.0, "HSE06": -10.2, "DD-PBE0": -10.0, "HISS": -14.7, "HSE06, relaxed": -9.9}, "range_in_decades": 7.6}, "400 °C": {"prefactor_THz": 220.0, "log10_of_the_rate_per_second": {"r²SCAN": -2.3, "HSE06": -4.8, "DD-PBE0": -4.7, "HISS": -8.3, "HSE06, relaxed": -4.5}, "range_in_decades": 5.9}}}]}, {"charge": "0", "start": {"vacant_O_site_in_the_perfect_film,_which_isn't_the_chosen_one": {"its_metals_(and_how_many_O_each_has)": "W at 1.90 Å (6 O), In at 2.10 Å (6 O), In at 2.24 Å (6 O)", "Bader_charge_e": -1.2, "electron's_potential_energy_over_the_mean_at_O_eV": -0.74}, "trapped_electrons": {"of_the_highest_filled_level": "W with 5 O has 25% (and gains 0.51 e), In with 4 O has 21% (and gains 0.57 e)", "closest_of_those_metals": "W–In at 2.85 Å, against 3.36 in the perfect film"}}, "search": "12 relaxations at neighbouring places, 10 NEBs and 13 saddles", "ionising": "It can give electrons to the conduction band. In r²SCAN the lowest such way found has its top 0.42 eV over the start. That is only an upper bound, and has no rate, since the band lies well over its true edge at this k-point.", "hops": "None with a converged saddle and its electrons trapped all the way was found within about 3.5 eV, which doesn't show that there is none.", "notes": ["The search went on past any minimum in which its electrons stayed on the same two metals, or in the same lone pair of a Sn, Sb or Ge, and counted that as its own site."]}], "note_on_the_runs": "A run of rough relaxations has up to four, with the time of all and the steps of the longest.", "run_times": ["rough r²SCAN relaxations of a search, in our DFT code, 6 runs (155 atoms): 417 to 688 s each on 4 vCPUs (AMD EPYC).", "rough r²SCAN bands, with their saddles and descents, in our DFT code, 25 runs (155 atoms): 121 to 6,436 s each on 4 vCPUs (AMD EPYC, Intel Xeon).", "r²SCAN saddle search and single point, in our DFT code, 3 runs (155 atoms): 351 to 1,344 s each on 8 vCPUs (AMD EPYC, Intel Xeon).", "single points in HSE06, DD-PBE0, HISS, with the search for lower states, in our DFT code, 4 runs (155 atoms): 43 to 62 s each on one H100.", "HSE06 saddle search and single point, in our DFT code, 2 runs (155 atoms): 33 to 48 s each on one H100.", "r²SCAN relaxation and single point, in our DFT code, 2 runs (155 atoms): 332 to 435 s each on 8 vCPUs (AMD EPYC, Intel Xeon).", "HSE06 relaxation and single point, in our DFT code, 2 runs (155 atoms): 24 to 26 s each on one H100.", "the whole cell's rough r²SCAN force constants, by finite differences, in our DFT code, 3 runs (155 atoms): 158 to 161 s each on one H100."]}